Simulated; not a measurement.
{"material": "Pnma Sr₂Ge(001) on P-4m2 AlGaAs₂(001) [zincblende (100)]", "family": "junctions of semiconductors and insulators", "design": {"substrate": "AlGaAs2", "film": "Sr2Ge", "fit": 1}, "method": "One abrupt interface between two stoichiometric slabs in vacuum, at 0 K, with the film strained to the substrate. Indices are on the axes of each space group's standard setting. Each crystal was relaxed beforehand in r²SCAN+rVV10 in VASP. The learned potential PET-MAD ranked its faces and endings, and with D3 chose the arrangement, and but for magnetic metals and some other magnets set the film's thinning and inner displacements and each slab's far face, which DFT holds as they are. r²SCAN+rVV10 in our DFT code (PAW, 480 eV, dipole correction) relaxed up to 6 Å on each side of the interface, and the same atoms of each slab alone, for up to three pairs of endings. The values are those of the pair with the highest work of separation less the cost of its two cuts, which is the potential's less what the bare slabs gain in DFT. Band edges are those of the unstrained bulk crystals in HSE06, plus any spin–orbit shift from r²SCAN in VASP, lined up by the atoms' potentials in each slab's middle, and followed to the interface along any field there.", "check_against_measurements": {"summary": "The valence offsets were compared with published measurements on 103 pairs, whatever face was measured, and the conduction offsets on 40, many of them derived from measured gaps. They were 0.91 and 0.93 eV off (root mean square). Half of the valence offsets were within 0.38 eV, but 19 missed by over 1 eV, and the worst by 3.9 eV. Sorted afterwards, those with a face that is said to be made neutral by a partly filled plane, or with a warning of a field, did no better than predicting no change, and those with a gap of over 6 eV were about 1.2 eV off. The work and the dipole are unchecked. About a fifth of the library was added after this comparison: most of its magnets, ordered alloys and semimetals, every crystal of over 24 atoms, and those with Pr, Nd or a noble gas.", "properties": {"valence offset": {"bar": "missed, with a mean error in a change of 0.92 eV, against a bar of 0.35 and 1.76 for predicting no change", "least_change_taken_as_resolved": "0.95 eV"}, "conduction offset": {"bar": "missed, with a mean error in a change of 0.70 eV, against a bar of 0.35 and 1.42 for predicting no change", "least_change_taken_as_resolved": "0.95 eV"}}}, "warnings": ["Under this face, AlGaAs₂'s ordered cell has planes with unlike shares of Ga and Al, where a random alloy's are alike. So its bare levels and the values belong to this ordering and ending, and needn't be the alloy's.", "AlGaAs₂ is a small ordered cell, which stands for a crystal whose mixed atoms are usually disordered. Its gap and band edges may differ from a random one's by a few tenths of an eV.", "Nothing tests how far the two crystals would react in time, or whether this interface could be grown. Other faces, endings or oxygen contents can give very different values."], "caution": "Some of these results are doubtful; see the notes after them.", "substrate": {"formula": "AlGaAs2", "space_group": "P-4m2", "lattice_lengths_A": [3.996, 3.996, 5.672], "face": "(001)", "cells_in_the_ending": 2, "outer_planes_before_relaxing": "Ga, As₂ at 1.4 Å, Al₂ at 2.8 Å", "on_the_relaxed_bare_face": "each element's outermost atom lies at a depth of 0.0 Å for Ga, 0.1 Å for As and 1.6 Å for Al", "hse06_gap_eV": 1.75, "r2scan_rvv10_gap_without_spin_orbit_coupling_eV": 1.46, "spin_orbit_coupling_included": true, "bare_ionisation_energy_eV": 5.21, "bare_electron_affinity_eV": 3.46}, "film": {"formula": "Sr2Ge", "space_group": "Pnma", "lattice_lengths_A": [8.11, 5.14, 9.569], "face": "(001)", "cells_in_the_ending": 1, "outer_planes_before_relaxing": "Sr, SrGe at 0.8 Å, SrGe at 2.5 Å", "on_the_relaxed_bare_face": "each element's outermost atom lies at a depth of 0.0 Å for Sr and 0.8 Å for Ge", "note": "The lattice lengths are the unstrained crystal's, and the bare levels the strained film's.", "hse06_gap_eV": 0.78, "r2scan_rvv10_gap_without_spin_orbit_coupling_eV": 0.64, "spin_orbit_coupling_included": true, "bare_ionisation_energy_eV": 2.74, "bare_electron_affinity_eV": 1.95}, "fit": "3 cells of Sr₂Ge(001) on 8 of AlGaAs₂(001), with [100] along [010], in 127.7 Å² and 218 atoms; the film is strained by +3.6% and −1.5% in the plane and −0.8% along its normal", "values": {"valence_offset_eV": 0.23, "conduction_offset_eV": -0.74, "work_of_separation_J_per_m2": 1.31, "shortest_distance_across_A": 2.43, "interface_dipole_eV": -2.24, "alignment": "straddling (type I), with the lower conduction edge in Sr₂Ge and the higher valence edge in Sr₂Ge"}, "standard_errors": {}, "definitions": {"valence_offset_eV": "The film's valence edge less the substrate's.", "conduction_offset_eV": "The film's conduction edge less the substrate's.", "work_of_separation_J_per_m2": "The energy to part the interface into two relaxed slabs, with the film still strained.", "shortest_distance_across_A": "The shortest distance between an atom of the substrate and one of the film.", "interface_dipole_eV": "How far joining raises the film's levels against the substrate's, from where a common vacuum level puts them."}, "search": ["the learned potential PET-MAD, with D3's dispersion, relaxed 32 placings, and has a work of separation of 1.38 J/m² for this one", "AlGaAs₂(001) is made neutral by a partly filled outer plane, and ends, before relaxing and in 2 cells of its face, in Ga, As₂ at 1.4 Å, Al₂ at 2.8 Å", "Sr₂Ge ends, before relaxing and in one cell of its face, in Sr, SrGe at 0.8 Å, SrGe at 2.5 Å", "AlGaAs₂'s indices are on its ordered cell's axes, and its (001) is the (100) face of its parent zincblende"], "other_endings": [], "bonding": "shortest distance across 2.43 Å (Ge–Ga, the film's atom first); contacts within 1.17 times their covalent radii and 0.7 Å of both atoms' shortest: Ge–Ga 2.3 per nm² at 2.43–2.47 Å, Sr–As 11.0 per nm² at 2.89–3.54 Å, Sr–Ga 2.3 per nm² at 3.13–3.29 Å, Sr–Al 1.6 per nm² at 3.56–3.57 Å", "structure": {"cell_A": [[0.0, 7.992, 0.0], [-15.984, 0.0, 0.0], [0.0, 0.0, 57.6]], "symbols": "Ga As As Al Al As As Ga Ga As As Al Al As As Ga Ga As As Al Al As As Ga Ga As As Al Al As As Ga Ga As As Al Al As As Ga Ga As As Al Al As As Ga Ga As As Al Al As As Ga Ga As As Al Al As As Ga Ga As As Al Al As As Ga Ga As As Al Al As As Ga Ga As As Al Al As As Ga Ga As As Al Al As As Ga Ga As As Al Al As As Ga Ga As As Al Al As As Ga Ga As As Al Al As As Ga Ga As As Al Al As As Ga Sr Ge Sr Sr Ge Sr Sr Ge Sr Sr Ge Sr Sr Ge Sr Sr Ge Sr Sr Ge Sr Sr Ge Sr Sr Ge Sr Sr Ge Sr Sr Ge Sr Sr Ge Sr Sr Ge Sr Sr Ge Sr Sr Ge Sr Sr Ge Sr Sr Ge Sr Sr Ge Sr Sr Ge Sr Sr Ge Sr Sr Ge Sr Sr Ge Sr Sr Ge Sr Sr Ge Sr Sr Ge Sr Sr Ge Sr Sr Ge Sr Sr Ge Sr Sr Ge Sr Sr Ge Sr", "substrate_atoms": 128, "positions_from_the_learned_potential_A": [[-7.99, 7.99, 6.57], [-7.99, 5.71, 6.62], [-7.99, 2.28, 6.62], [-9.99, 5.99, 8.11], [-9.99, 1.99, 8.11], [-5.99, 3.99, 9.55], [-10.0, 3.99, 9.55], [-7.99, 0.0, 10.96], [-7.99, 4.0, 10.96], [-7.99, 5.99, 12.38], [-7.99, 2.0, 12.38], [-9.99, 5.99, 13.8], [-9.99, 2.0, 13.8], [-5.99, 4.0, 15.21], [-9.99, 4.0, 15.21], [-7.99, 0.0, 16.64], [-7.99, 4.0, 16.64], [-7.99, 5.99, 18.06], [-7.99, 2.0, 18.06], [-9.99, 5.99, 19.47], [-9.99, 2.0, 19.47], [-5.99, 4.0, 20.89], [-9.99, 4.0, 20.89], [-8.0, 0.02, 22.29], [-7.99, 3.99, 22.3], [-8.0, 6.01, 23.67], [-8.0, 2.0, 23.72], [-9.95, 5.84, 25.12], [-9.97, 1.93, 25.17], [-5.75, 4.16, 26.45], [-9.91, 3.89, 26.7], [-7.7, 3.72, 27.73], [-11.99, 4.0, 6.57], [-11.99, 1.71, 6.62], [-11.99, 6.28, 6.62], [-13.99, 2.0, 8.11], [-13.99, 5.99, 8.11], [-9.98, 7.99, 9.55], [-13.99, 7.99, 9.55], [-11.99, 4.0, 10.96], [-11.99, 0.0, 10.96], [-11.99, 2.0, 12.38], [-11.99, 5.99, 12.38], [-13.99, 2.0, 13.8], [-13.99, 5.99, 13.8], [-9.99, 0.0, 15.21], [-13.99, 0.0, 15.21], [-11.99, 4.0, 16.64], [-11.99, 0.0, 16.64], [-11.99, 2.0, 18.06], [-11.99, 5.99, 18.06], [-13.99, 2.0, 19.47], [-13.99, 5.99, 19.47], [-9.99, 0.0, 20.89], [-13.99, 0.0, 20.89], [-11.99, 3.94, 22.3], [-11.99, 7.94, 22.35], [-11.99, 1.97, 23.76], [-11.99, 5.88, 23.75], [-14.0, 1.93, 25.17], [-14.03, 5.84, 25.13], [-9.97, 7.85, 26.53], [-14.01, 7.85, 26.53], [-11.99, 0.86, 27.57], [-0.0, 7.99, 6.57], [-15.98, 5.71, 6.62], [-0.0, 2.28, 6.62], [-2.0, 5.99, 8.11], [-2.0, 1.99, 8.11], [-13.98, 3.99, 9.55], [-2.0, 3.99, 9.55], [0.0, 0.0, 10.96], [0.0, 4.0, 10.96], [0.0, 5.99, 12.38], [0.0, 2.0, 12.38], [-2.0, 5.99, 13.8], [-2.0, 2.0, 13.8], [-13.99, 4.0, 15.21], [-2.0, 4.0, 15.21], [0.0, 0.0, 16.64], [0.0, 4.0, 16.64], [0.0, 5.99, 18.06], [0.0, 2.0, 18.06], [-2.0, 5.99, 19.47], [-2.0, 2.0, 19.47], [-13.99, 4.0, 20.89], [-2.0, 4.0, 20.89], [-15.98, 0.02, 22.29], [-0.0, 3.99, 22.3], [-15.97, 6.01, 23.68], [-15.97, 2.0, 23.72], [-1.95, 6.15, 25.09], [-1.96, 2.04, 25.15], [-14.07, 3.89, 26.7], [-2.25, 4.16, 26.45], [-0.3, 3.73, 27.73], [-4.0, 4.0, 6.57], [-4.0, 1.71, 6.62], [-4.0, 6.28, 6.62], [-6.0, 2.0, 8.11], [-5.99, 5.99, 8.11], [-1.99, 7.99, 9.55], [-6.0, 7.99, 9.55], [-4.0, 4.0, 10.96], [-4.0, 0.0, 10.96], [-4.0, 2.0, 12.38], [-4.0, 5.99, 12.38], [-5.99, 2.0, 13.8], [-5.99, 5.99, 13.8], [-2.0, 0.0, 15.21], [-5.99, 0.0, 15.21], [-4.0, 4.0, 16.64], [-4.0, 0.0, 16.64], [-4.0, 2.0, 18.06], [-4.0, 5.99, 18.06], [-5.99, 2.0, 19.47], [-5.99, 5.99, 19.47], [-2.0, 0.0, 20.89], [-5.99, 0.0, 20.89], [-4.0, 4.04, 22.34], [-4.0, 0.06, 22.29], [-4.0, 2.02, 23.76], [-4.0, 6.09, 23.72], [-6.04, 2.04, 25.16], [-6.04, 6.15, 25.09], [-1.82, 0.08, 26.7], [-6.17, 0.08, 26.7], [-4.0, 6.89, 27.34], [-12.0, 0.68, 51.03], [-9.34, 7.07, 50.23], [-9.34, 3.98, 50.41], [-12.0, 6.15, 48.64], [-12.01, 2.97, 48.66], [-9.34, 0.98, 47.8], [-9.33, 4.9, 46.4], [-12.0, 7.05, 45.64], [-12.0, 2.26, 45.49], [-9.33, 7.8, 43.95], [-9.33, 3.01, 43.81], [-12.0, 5.16, 43.05], [-12.0, 1.17, 41.66], [-9.33, 7.0, 40.89], [-9.33, 3.8, 40.75], [-12.0, 6.26, 39.21], [-12.0, 3.06, 39.06], [-9.33, 0.9, 38.3], [-9.33, 4.9, 36.91], [-12.0, 7.05, 36.15], [-12.0, 2.26, 36.0], [-9.33, 7.8, 34.46], [-9.33, 3.01, 34.32], [-11.99, 5.01, 33.72], [-12.0, 0.34, 31.73], [-9.11, 6.87, 31.45], [-9.54, 3.82, 31.14], [-11.99, 5.54, 28.21], [-12.0, 2.38, 29.49], [-8.99, 0.93, 29.03], [-1.34, 0.68, 51.03], [-14.66, 7.07, 50.23], [-14.67, 3.98, 50.41], [-1.35, 6.15, 48.64], [-1.35, 2.97, 48.66], [-14.67, 0.98, 47.8], [-14.66, 4.9, 46.4], [-1.34, 7.05, 45.64], [-1.34, 2.26, 45.49], [-14.66, 7.8, 43.95], [-14.66, 3.01, 43.81], [-1.34, 5.16, 43.05], [-1.34, 1.17, 41.66], [-14.66, 7.0, 40.89], [-14.66, 3.8, 40.75], [-1.34, 6.26, 39.21], [-1.34, 3.06, 39.06], [-14.66, 0.9, 38.3], [-14.66, 4.9, 36.91], [-1.34, 7.05, 36.15], [-1.34, 2.26, 36.0], [-14.66, 7.8, 34.46], [-14.66, 3.01, 34.32], [-1.21, 5.13, 33.39], [-1.37, 1.0, 32.2], [-14.89, 6.88, 31.45], [-14.45, 3.83, 31.14], [-1.71, 6.23, 29.37], [-1.23, 3.06, 29.92], [-15.0, 0.93, 29.02], [-6.67, 0.68, 51.03], [-4.01, 7.07, 50.23], [-4.01, 3.98, 50.41], [-6.67, 6.15, 48.64], [-6.68, 2.97, 48.66], [-4.01, 0.98, 47.8], [-4.0, 4.9, 46.4], [-6.67, 7.05, 45.64], [-6.67, 2.26, 45.49], [-4.0, 7.8, 43.95], [-4.0, 3.01, 43.81], [-6.67, 5.16, 43.05], [-6.67, 1.17, 41.66], [-4.0, 7.0, 40.89], [-4.01, 3.8, 40.75], [-6.67, 6.26, 39.21], [-6.67, 3.06, 39.06], [-4.01, 0.9, 38.3], [-4.0, 4.9, 36.91], [-6.67, 7.05, 36.15], [-6.67, 2.26, 36.0], [-4.0, 7.8, 34.46], [-4.0, 3.01, 34.32], [-6.79, 5.13, 33.39], [-6.62, 0.99, 32.2], [-4.0, 6.96, 31.48], [-4.0, 3.76, 31.32], [-6.29, 6.22, 29.36], [-6.78, 3.05, 29.92], [-4.0, 2.13, 28.04]], "relaxed_positions_A": [[-7.99, 7.99, 6.57], [-7.99, 5.71, 6.62], [-7.99, 2.28, 6.62], [-9.99, 5.99, 8.11], [-9.99, 1.99, 8.11], [-5.99, 3.99, 9.55], [-10.0, 3.99, 9.55], [-7.99, 0.0, 10.96], [-7.99, 4.0, 10.96], [-7.99, 5.99, 12.38], [-7.99, 2.0, 12.38], [-9.99, 5.99, 13.8], [-9.99, 2.0, 13.8], [-5.99, 4.0, 15.21], [-9.99, 4.0, 15.21], [-7.99, 0.0, 16.64], [-7.99, 4.0, 16.64], [-7.99, 5.99, 18.06], [-7.99, 2.0, 18.06], [-9.99, 5.99, 19.47], [-9.99, 2.0, 19.47], [-5.99, 4.0, 20.89], [-9.99, 4.0, 20.89], [-8.0, 0.02, 22.29], [-7.99, 4.0, 22.3], [-8.0, 6.02, 23.68], [-8.0, 2.0, 23.72], [-9.96, 5.83, 25.11], [-9.98, 1.94, 25.17], [-5.76, 4.16, 26.49], [-9.93, 3.89, 26.7], [-7.72, 3.71, 27.76], [-11.99, 4.0, 6.57], [-11.99, 1.71, 6.62], [-11.99, 6.28, 6.62], [-13.99, 2.0, 8.11], [-13.99, 5.99, 8.11], [-9.98, 7.99, 9.55], [-13.99, 7.99, 9.55], [-11.99, 4.0, 10.96], [-11.99, 0.0, 10.96], [-11.99, 2.0, 12.38], [-11.99, 5.99, 12.38], [-13.99, 2.0, 13.8], [-13.99, 5.99, 13.8], [-9.99, 0.0, 15.21], [-13.99, 0.0, 15.21], [-11.99, 4.0, 16.64], [-11.99, 0.0, 16.64], [-11.99, 2.0, 18.06], [-11.99, 5.99, 18.06], [-13.99, 2.0, 19.47], [-13.99, 5.99, 19.47], [-9.99, 0.0, 20.89], [-13.99, 0.0, 20.89], [-11.99, 3.94, 22.29], [-11.99, 7.94, 22.35], [-11.99, 1.98, 23.75], [-11.99, 5.88, 23.74], [-14.0, 1.94, 25.17], [-14.02, 5.83, 25.11], [-9.98, 7.84, 26.52], [-14.0, 7.84, 26.52], [-11.99, 0.87, 27.54], [-0.0, 7.99, 6.57], [-15.98, 5.71, 6.62], [-0.0, 2.28, 6.62], [-2.0, 5.99, 8.11], [-2.0, 1.99, 8.11], [-13.98, 3.99, 9.55], [-2.0, 3.99, 9.55], [0.0, 0.0, 10.96], [0.0, 4.0, 10.96], [0.0, 5.99, 12.38], [0.0, 2.0, 12.38], [-2.0, 5.99, 13.8], [-2.0, 2.0, 13.8], [-13.99, 4.0, 15.21], [-2.0, 4.0, 15.21], [0.0, 0.0, 16.64], [0.0, 4.0, 16.64], [0.0, 5.99, 18.06], [0.0, 2.0, 18.06], [-2.0, 5.99, 19.47], [-2.0, 2.0, 19.47], [-13.99, 4.0, 20.89], [-2.0, 4.0, 20.89], [-15.98, 0.02, 22.29], [-0.0, 4.0, 22.3], [-15.98, 6.02, 23.68], [-15.98, 2.0, 23.72], [-1.95, 6.14, 25.11], [-1.97, 2.06, 25.16], [-14.05, 3.89, 26.7], [-2.24, 4.16, 26.49], [-0.27, 3.71, 27.77], [-4.0, 4.0, 6.57], [-4.0, 1.71, 6.62], [-4.0, 6.28, 6.62], [-6.0, 2.0, 8.11], [-5.99, 5.99, 8.11], [-1.99, 7.99, 9.55], [-6.0, 7.99, 9.55], [-4.0, 4.0, 10.96], [-4.0, 0.0, 10.96], [-4.0, 2.0, 12.38], [-4.0, 5.99, 12.38], [-5.99, 2.0, 13.8], [-5.99, 5.99, 13.8], [-2.0, 0.0, 15.21], [-5.99, 0.0, 15.21], [-4.0, 4.0, 16.64], [-4.0, 0.0, 16.64], [-4.0, 2.0, 18.06], [-4.0, 5.99, 18.06], [-5.99, 2.0, 19.47], [-5.99, 5.99, 19.47], [-2.0, 0.0, 20.89], [-5.99, 0.0, 20.89], [-4.0, 4.04, 22.34], [-4.0, 0.06, 22.29], [-4.0, 2.03, 23.76], [-4.0, 6.09, 23.73], [-6.03, 2.06, 25.16], [-6.04, 6.14, 25.1], [-1.81, 0.08, 26.71], [-6.18, 0.08, 26.71], [-4.0, 6.94, 27.35], [-11.99, 0.64, 51.03], [-9.33, 7.03, 50.24], [-9.34, 3.95, 50.42], [-12.0, 6.11, 48.64], [-12.0, 2.93, 48.67], [-9.33, 0.94, 47.81], [-9.33, 4.86, 46.4], [-11.99, 7.01, 45.64], [-11.99, 2.23, 45.5], [-9.33, 7.76, 43.96], [-9.33, 2.97, 43.81], [-11.99, 5.12, 43.05], [-11.99, 1.13, 41.66], [-9.33, 6.97, 40.9], [-9.33, 3.76, 40.75], [-11.99, 6.22, 39.21], [-11.99, 3.02, 39.07], [-9.33, 0.86, 38.3], [-9.33, 4.86, 36.91], [-11.99, 7.01, 36.15], [-11.99, 2.23, 36.01], [-9.33, 7.76, 34.47], [-9.33, 2.97, 34.32], [-11.99, 4.99, 33.71], [-12.0, 0.38, 31.84], [-9.11, 6.86, 31.44], [-9.54, 3.78, 31.17], [-11.99, 5.54, 28.26], [-12.0, 2.31, 29.5], [-8.98, 0.91, 29.01], [-1.34, 0.64, 51.03], [-14.66, 7.03, 50.24], [-14.67, 3.95, 50.42], [-1.34, 6.11, 48.64], [-1.35, 2.93, 48.67], [-14.66, 0.94, 47.81], [-14.66, 4.86, 46.4], [-1.34, 7.01, 45.64], [-1.34, 2.23, 45.5], [-14.66, 7.76, 43.96], [-14.66, 2.97, 43.81], [-1.34, 5.12, 43.05], [-1.34, 1.13, 41.66], [-14.66, 6.97, 40.9], [-14.66, 3.76, 40.75], [-1.34, 6.22, 39.21], [-1.34, 3.02, 39.07], [-14.66, 0.86, 38.3], [-14.66, 4.86, 36.91], [-1.34, 7.01, 36.15], [-1.34, 2.23, 36.01], [-14.66, 7.76, 34.47], [-14.66, 2.97, 34.32], [-1.21, 5.09, 33.41], [-1.36, 0.99, 32.21], [-14.89, 6.86, 31.45], [-14.44, 3.79, 31.17], [-1.71, 6.19, 29.35], [-1.22, 3.05, 29.95], [-15.0, 0.91, 29.01], [-6.67, 0.64, 51.03], [-4.01, 7.03, 50.24], [-4.01, 3.95, 50.42], [-6.67, 6.11, 48.64], [-6.68, 2.93, 48.67], [-4.01, 0.94, 47.81], [-4.0, 4.86, 46.4], [-6.67, 7.01, 45.64], [-6.67, 2.23, 45.5], [-4.0, 7.76, 43.96], [-4.0, 2.97, 43.81], [-6.67, 5.12, 43.05], [-6.67, 1.13, 41.66], [-4.0, 6.97, 40.9], [-4.0, 3.76, 40.75], [-6.67, 6.22, 39.21], [-6.67, 3.02, 39.07], [-4.0, 0.86, 38.3], [-4.0, 4.86, 36.91], [-6.67, 7.01, 36.15], [-6.67, 2.23, 36.01], [-4.0, 7.76, 34.47], [-4.0, 2.97, 34.32], [-6.8, 5.09, 33.41], [-6.64, 0.99, 32.21], [-4.0, 6.98, 31.45], [-4.0, 3.76, 31.36], [-6.3, 6.18, 29.35], [-6.78, 3.05, 29.95], [-4.0, 2.15, 28.09]], "largest_force_eV_per_A": 0.042}, "notes_on_the_results": {"warnings": ["AlGaAs₂'s bare levels, and so the dipole, are those of its partly filled plane, and may be far from a real surface's. So may the line-up, where the crystals hardly bond.", "The joined cell has next to no gap in r²SCAN, so the offsets depend on how the states there are filled.", "The joined cell has rearranged, moving an atom of Ga in AlGaAs₂ by 1.2 Å and an atom of Sr in Sr₂Ge by 1.6 Å, and another search could end elsewhere.", "The crystals have begun to react or mix, and the values include that. These atoms have lost at least half of their shortest bonds to their own crystal, and are bonded to the other: 1 Sr of Sr₂Ge (from Ge to As).", "Alone, the slab of AlGaAs₂ has rearranged, moving an atom of Ga by 1.2 Å. Its bare levels are that slab's, and the work is measured against it."]}, "run_times": ["structure search with the learned potential PET-MAD and D3 (218 atoms): 578 s on 16 vCPUs (AMD EPYC).", "r²SCAN+rVV10 potentials and edges of a bulk crystal in our DFT code, 2 runs (4 to 12 atoms): 7 s each on 16 vCPUs (AMD EPYC, Intel Xeon).", "HSE06 band edges of a bulk crystal in our DFT code, 2 runs (4 to 12 atoms): 9 to 15 s each on 16 vCPUs (AMD EPYC, Intel Xeon).", "r²SCAN+rVV10 relaxation of a slab in our DFT code, 3 runs (90 to 218 atoms): 162 to 753 s each on 16 vCPUs (AMD EPYC, Intel Xeon).", "r²SCAN+rVV10 single point of a slab in our DFT code (218 atoms): 259 s on 60 vCPUs (Intel Xeon).", "r²SCAN+rVV10 single point of a slab in our DFT code, 2 runs (90 to 128 atoms): 126 to 137 s each on 16 vCPUs (AMD EPYC)."]}